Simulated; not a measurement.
{"material": "F-43m NbFeSb(110) on P2₁/c Pb₂O₃(10-1)", "family": "junctions of semiconductors and insulators", "design": {"substrate": "Pb2O3", "film": "NbFeSb", "fit": 1}, "method": "One abrupt interface between two stoichiometric slabs in vacuum, at 0 K, with the film strained to the substrate. Indices are on the axes of each space group's standard setting. Each crystal was relaxed beforehand in r²SCAN+rVV10 in VASP. The learned potential PET-MAD ranked its faces and endings, and with D3 chose the arrangement, and but for magnetic metals and some other magnets set the film's thinning and inner displacements and each slab's far face, which DFT holds as they are. r²SCAN+rVV10 in our DFT code (PAW, 480 eV, dipole correction) relaxed up to 6 Å on each side of the interface, and the same atoms of each slab alone, for up to three pairs of endings. The values are those of the pair with the highest work of separation less the cost of its two cuts, which is the potential's less what the bare slabs gain in DFT. Band edges are those of the unstrained bulk crystals in HSE06, plus any spin–orbit shift from r²SCAN in VASP, lined up by the atoms' potentials in each slab's middle, and followed to the interface along any field there.", "check_against_measurements": {"summary": "The valence offsets were compared with published measurements on 103 pairs, whatever face was measured, and the conduction offsets on 40, many of them derived from measured gaps. They were 0.91 and 0.93 eV off (root mean square). Half of the valence offsets were within 0.38 eV, but 19 missed by over 1 eV, and the worst by 3.9 eV. Sorted afterwards, those with a face that is said to be made neutral by a partly filled plane, or with a warning of a field, did no better than predicting no change, and those with a gap of over 6 eV were about 1.2 eV off. The work and the dipole are unchecked. About a fifth of the library was added after this comparison: most of its magnets, ordered alloys and semimetals, every crystal of over 24 atoms, and those with Pr, Nd or a noble gas.", "properties": {"valence offset": {"bar": "missed, with a mean error in a change of 0.92 eV, against a bar of 0.35 and 1.76 for predicting no change", "least_change_taken_as_resolved": "0.95 eV"}, "conduction offset": {"bar": "missed, with a mean error in a change of 0.70 eV, against a bar of 0.35 and 1.42 for predicting no change", "least_change_taken_as_resolved": "0.95 eV"}}}, "known_limit": "Our DFT code often warns that a k-mesh, which is shifted off Γ, lacks the crystal's symmetry. For 107 bulk crystals with that warning, the HSE06 gaps were within 0.1 eV of VASP's. Its effect on the slabs is untested.", "warnings": ["Nothing tests how far the two crystals would react in time, or whether this interface could be grown. Other faces, endings or oxygen contents can give very different values."], "caution": "Some of these results are doubtful; see the notes after them.", "substrate": {"formula": "Pb2O3", "space_group": "P2_1/c", "lattice_lengths_A": [7.562, 5.659, 7.824], "face": "(10-1)", "cells_in_the_ending": 1, "outer_planes_before_relaxing": "O, O₂ at 0.5 Å, Pb₂ at 1.1 Å, Pb₂ at 1.5 Å", "on_the_relaxed_bare_face": "each element's outermost atom lies at a depth of 0.0 Å for O and 0.9 Å for Pb", "hse06_gap_eV": 1.99, "r2scan_rvv10_gap_without_spin_orbit_coupling_eV": 1.41, "spin_orbit_coupling_included": true, "bare_ionisation_energy_eV": 6.59, "bare_electron_affinity_eV": 4.61}, "film": {"formula": "NbFeSb", "space_group": "F-43m", "lattice_lengths_A": [5.91, 5.91, 5.91], "face": "(110)", "cells_in_the_ending": 1, "outer_planes_before_relaxing": "NbFeSb, NbFeSb at 2.1 Å", "on_the_relaxed_bare_face": "each element's outermost atom lies at a depth of 0.0 Å for Sb, 0.4 Å for Fe and 0.4 Å for Nb", "note": "The lattice lengths are the unstrained crystal's, and the bare levels the strained film's.", "hse06_gap_eV": 1.26, "r2scan_rvv10_gap_without_spin_orbit_coupling_eV": 0.75, "spin_orbit_coupling_included": true, "bare_ionisation_energy_eV": 4.71, "bare_electron_affinity_eV": 3.45}, "fit": "2 cells of NbFeSb(110) on 1 of Pb₂O₃(10-1), with [001] along [010], in 48.0 Å² and 136 atoms; the film is strained by +1.6% and −4.3% in the plane and +0.7% along its normal", "values": {"valence_offset_eV": 1.11, "conduction_offset_eV": 0.38, "work_of_separation_J_per_m2": 3.54, "shortest_distance_across_A": 1.85, "interface_dipole_eV": -0.78, "alignment": "staggered (type II), with the lower conduction edge in Pb₂O₃ and the higher valence edge in NbFeSb"}, "standard_errors": {}, "definitions": {"valence_offset_eV": "The film's valence edge less the substrate's.", "conduction_offset_eV": "The film's conduction edge less the substrate's.", "work_of_separation_J_per_m2": "The energy to part the interface into two relaxed slabs, with the film still strained.", "shortest_distance_across_A": "The shortest distance between an atom of the substrate and one of the film.", "interface_dipole_eV": "How far joining raises the film's levels against the substrate's, from where a common vacuum level puts them."}, "search": ["the learned potential PET-MAD, with D3's dispersion, relaxed 32 placings, and has a work of separation of 3.62 J/m² for this one", "Pb₂O₃ ends, before relaxing and in one cell of its face, in O, O₂ at 0.5 Å, Pb₂ at 1.1 Å, Pb₂ at 1.5 Å", "NbFeSb ends, before relaxing and in one cell of its face, in NbFeSb, NbFeSb at 2.1 Å"], "other_endings": [], "bonding": "shortest distance across 1.85 Å (Nb–O, the film's atom first); contacts within 1.17 times their covalent radii and 0.7 Å of both atoms' shortest: Nb–O 8.3 per nm² at 1.85–2.05 Å, Fe–O 6.2 per nm² at 1.91–2.03 Å", "structure": {"cell_A": [[5.659, 0.0, 0.0], [0.0, 8.49, 0.0], [0.0, 0.0, 60.48]], "symbols": "O O O Pb Pb Pb Pb O O O O O O Pb Pb Pb Pb O O O O O O Pb Pb Pb Pb O O O O O O Pb Pb Pb Pb O O O O O O Pb Pb Pb Pb O O O O O O Pb Pb Pb Pb O O O O O O Pb Pb Pb Pb O O O Nb Fe Sb Nb Fe Sb Nb Fe Sb Nb Fe Sb Nb Fe Sb Nb Fe Sb Nb Fe Sb Nb Fe Sb Nb Fe Sb Nb Fe Sb Nb Fe Sb Nb Fe Sb Nb Fe Sb Nb Fe Sb Nb Fe Sb Nb Fe Sb Nb Fe Sb Nb Fe Sb Nb Fe Sb Nb Fe Sb Nb Fe Sb Nb Fe Sb", "substrate_atoms": 70, "positions_from_the_learned_potential_A": [[2.23, 5.74, 7.77], [4.98, 4.03, 8.0], [2.04, 2.29, 8.32], [4.13, 1.86, 8.72], [4.07, 5.79, 8.79], [1.28, 4.14, 8.89], [1.31, 7.99, 8.87], [3.53, 7.78, 9.39], [0.3, 6.04, 9.79], [3.04, 4.65, 10.29], [0.34, 3.17, 10.68], [3.41, 1.76, 11.04], [0.76, 0.1, 11.16], [4.25, 8.08, 11.74], [4.23, 3.64, 11.85], [1.45, 1.86, 12.11], [1.47, 5.86, 12.19], [4.93, 5.43, 12.7], [2.31, 3.71, 12.89], [5.28, 2.35, 13.3], [2.45, 0.83, 13.85], [5.14, 7.97, 14.27], [2.11, 6.28, 14.52], [4.3, 5.81, 14.97], [4.27, 1.36, 15.0], [1.39, 8.08, 15.36], [1.36, 3.63, 15.39], [3.55, 3.16, 15.84], [0.52, 1.46, 16.09], [3.21, 0.11, 16.51], [0.38, 7.08, 17.06], [3.35, 5.73, 17.48], [0.72, 4.04, 17.73], [4.19, 3.57, 18.18], [4.22, 7.61, 18.21], [1.44, 5.84, 18.57], [1.47, 1.39, 18.59], [4.94, 0.91, 19.05], [2.31, 7.71, 19.3], [5.28, 6.36, 19.72], [2.45, 4.84, 20.27], [5.14, 3.49, 20.68], [2.11, 1.8, 20.93], [4.3, 1.32, 21.39], [4.27, 5.36, 21.41], [1.39, 3.6, 21.77], [1.36, 7.64, 21.8], [3.55, 7.16, 22.26], [0.52, 5.47, 22.5], [3.21, 4.12, 22.92], [0.38, 2.6, 23.47], [3.35, 1.25, 23.89], [0.64, 7.98, 24.2], [4.09, 7.59, 24.5], [4.24, 3.16, 24.58], [1.41, 1.33, 24.96], [1.41, 5.52, 24.83], [4.9, 5.03, 25.46], [2.38, 3.21, 25.73], [5.38, 2.11, 26.25], [2.21, 0.37, 26.71], [4.88, 7.55, 27.46], [1.91, 5.52, 27.35], [4.22, 5.41, 27.62], [4.07, 1.11, 27.87], [1.33, 7.5, 28.33], [1.38, 3.3, 27.8], [5.23, 6.61, 30.54], [5.54, 3.51, 30.06], [0.09, 1.09, 29.99], [5.41, 4.49, 52.37], [1.13, 6.61, 52.36], [2.61, 4.48, 52.71], [2.54, 6.61, 50.49], [4.01, 4.49, 50.41], [5.36, 6.61, 50.34], [5.39, 4.49, 48.28], [1.15, 6.61, 48.28], [2.55, 4.48, 48.33], [2.55, 6.61, 46.2], [3.97, 4.48, 46.2], [5.37, 6.61, 46.2], [5.38, 4.48, 44.1], [1.14, 6.61, 44.1], [2.54, 4.48, 44.1], [2.55, 6.61, 41.99], [3.97, 4.48, 41.99], [5.37, 6.61, 41.99], [5.38, 4.48, 39.89], [1.14, 6.61, 39.89], [2.54, 4.48, 39.89], [2.55, 6.61, 37.79], [3.97, 4.48, 37.78], [5.37, 6.61, 37.79], [5.38, 4.44, 35.68], [1.16, 6.6, 35.75], [2.55, 4.48, 35.67], [2.56, 6.61, 33.59], [3.97, 4.45, 33.57], [5.37, 6.6, 33.75], [5.26, 4.77, 31.38], [1.18, 6.62, 31.69], [2.5, 4.47, 31.42], [5.41, 0.24, 52.37], [1.13, 2.36, 52.36], [2.61, 0.24, 52.71], [2.54, 2.36, 50.49], [4.01, 0.24, 50.41], [5.36, 2.36, 50.34], [5.39, 0.24, 48.28], [1.15, 2.36, 48.28], [2.55, 0.24, 48.33], [2.55, 2.36, 46.2], [3.97, 0.24, 46.2], [5.37, 2.36, 46.2], [5.38, 0.24, 44.1], [1.14, 2.36, 44.1], [2.54, 0.24, 44.1], [2.55, 2.36, 41.99], [3.97, 0.24, 41.99], [5.37, 2.36, 41.99], [5.38, 0.24, 39.89], [1.14, 2.36, 39.89], [2.54, 0.24, 39.89], [2.55, 2.36, 37.79], [3.97, 0.24, 37.78], [5.37, 2.36, 37.79], [5.38, 0.28, 35.68], [1.13, 2.37, 35.66], [2.55, 0.25, 35.68], [2.56, 2.37, 33.54], [3.98, 0.27, 33.61], [5.4, 2.36, 33.44], [5.32, 8.47, 31.43], [0.98, 2.34, 31.19], [2.57, 0.27, 31.46]], "relaxed_positions_A": [[2.23, 5.74, 7.77], [4.98, 4.03, 8.0], [2.04, 2.29, 8.32], [4.13, 1.86, 8.72], [4.07, 5.79, 8.79], [1.28, 4.14, 8.89], [1.31, 7.99, 8.87], [3.53, 7.78, 9.39], [0.3, 6.04, 9.79], [3.04, 4.65, 10.29], [0.34, 3.17, 10.68], [3.41, 1.76, 11.04], [0.76, 0.1, 11.16], [4.25, 8.08, 11.74], [4.23, 3.64, 11.85], [1.45, 1.86, 12.11], [1.47, 5.86, 12.19], [4.93, 5.43, 12.7], [2.31, 3.71, 12.89], [5.28, 2.35, 13.3], [2.45, 0.83, 13.85], [5.14, 7.97, 14.27], [2.11, 6.28, 14.52], [4.3, 5.81, 14.97], [4.27, 1.36, 15.0], [1.39, 8.08, 15.36], [1.36, 3.63, 15.39], [3.55, 3.16, 15.84], [0.52, 1.46, 16.09], [3.21, 0.11, 16.51], [0.38, 7.08, 17.06], [3.35, 5.73, 17.48], [0.72, 4.04, 17.73], [4.19, 3.57, 18.18], [4.22, 7.61, 18.21], [1.44, 5.84, 18.57], [1.47, 1.39, 18.59], [4.94, 0.91, 19.05], [2.31, 7.71, 19.3], [5.28, 6.36, 19.72], [2.45, 4.84, 20.27], [5.14, 3.49, 20.68], [2.11, 1.8, 20.93], [4.3, 1.32, 21.39], [4.27, 5.36, 21.41], [1.39, 3.6, 21.77], [1.36, 7.64, 21.8], [3.55, 7.16, 22.26], [0.52, 5.47, 22.5], [3.21, 4.12, 22.92], [0.38, 2.6, 23.47], [3.35, 1.25, 23.89], [0.64, 7.99, 24.15], [4.1, 7.61, 24.54], [4.24, 3.17, 24.62], [1.41, 1.32, 24.95], [1.44, 5.51, 24.89], [4.95, 5.03, 25.54], [2.33, 3.22, 25.72], [5.36, 2.05, 26.23], [2.26, 0.34, 26.66], [4.9, 7.57, 27.46], [1.98, 5.55, 27.34], [4.25, 5.44, 27.7], [4.07, 1.12, 27.9], [1.35, 7.54, 28.31], [1.37, 3.33, 27.82], [5.19, 6.6, 30.5], [5.57, 3.49, 30.07], [0.1, 1.07, 29.97], [5.46, 4.48, 52.35], [1.18, 6.6, 52.34], [2.66, 4.47, 52.69], [2.58, 6.6, 50.47], [4.06, 4.48, 50.39], [5.41, 6.6, 50.32], [5.43, 4.48, 48.26], [1.19, 6.6, 48.26], [2.6, 4.47, 48.31], [2.59, 6.6, 46.18], [4.01, 4.47, 46.18], [5.42, 6.6, 46.18], [5.42, 4.47, 44.08], [1.18, 6.6, 44.08], [2.59, 4.47, 44.08], [2.59, 6.6, 41.98], [4.01, 4.47, 41.98], [5.42, 6.6, 41.98], [5.42, 4.47, 39.87], [1.18, 6.6, 39.87], [2.59, 4.47, 39.87], [2.59, 6.6, 37.77], [4.01, 4.47, 37.77], [5.42, 6.6, 37.77], [5.42, 4.44, 35.67], [1.19, 6.59, 35.71], [2.59, 4.48, 35.65], [2.61, 6.6, 33.54], [3.99, 4.44, 33.52], [5.42, 6.59, 33.71], [5.21, 4.78, 31.35], [1.2, 6.61, 31.66], [2.46, 4.44, 31.42], [5.46, 0.23, 52.35], [1.18, 2.35, 52.34], [2.66, 0.23, 52.69], [2.58, 2.35, 50.47], [4.06, 0.23, 50.39], [5.41, 2.35, 50.32], [5.43, 0.23, 48.26], [1.19, 2.35, 48.26], [2.6, 0.23, 48.31], [2.59, 2.35, 46.18], [4.01, 0.23, 46.18], [5.42, 2.35, 46.18], [5.42, 0.23, 44.08], [1.18, 2.35, 44.08], [2.59, 0.23, 44.08], [2.59, 2.35, 41.98], [4.01, 0.23, 41.98], [5.42, 2.35, 41.98], [5.42, 0.23, 39.87], [1.18, 2.35, 39.87], [2.59, 0.23, 39.87], [2.59, 2.35, 37.77], [4.01, 0.23, 37.77], [5.42, 2.35, 37.77], [5.42, 0.26, 35.67], [1.17, 2.36, 35.61], [2.58, 0.23, 35.66], [2.58, 2.35, 33.51], [4.0, 0.27, 33.56], [5.42, 2.36, 33.44], [5.28, 8.44, 31.41], [0.94, 2.32, 31.17], [2.54, 0.27, 31.45]], "largest_force_eV_per_A": 0.049}, "notes_on_the_results": {"warnings": ["The slab of NbFeSb carries a field, by which its levels are put 0.18 eV lower at the interface than in its middle. The values are less sure for that.", "Alone, the slab of NbFeSb has states deep in its gap, as a face that isn't fully reconstructed does. Its bare levels, the dipole and the work may therefore be far from a real surface's, and so may the line-up where the crystals hardly bond.", "The joined cell has next to no gap in r²SCAN, so the offsets depend on how the states there are filled.", "The joined cell has rearranged, moving an atom of O in Pb₂O₃ by 4.6 Å, and another search could end elsewhere.", "The crystals have begun to react or mix, and the values include that. These atoms have lost at least half of their shortest bonds to their own crystal, and are bonded to the other: 3 O of Pb₂O₃ (from Pb to Nb)."]}, "run_times": ["structure search with the learned potential PET-MAD and D3 (136 atoms): 304 s on 16 vCPUs (AMD EPYC).", "r²SCAN+rVV10 potentials and edges of a bulk crystal in our DFT code, 2 runs (3 to 20 atoms): 3 to 25 s each on 16 vCPUs (AMD EPYC, Intel Xeon).", "HSE06 band edges of a bulk crystal in our DFT code (20 atoms): 13 s on 60 vCPUs (AMD EPYC).", "HSE06 band edges of a bulk crystal in our DFT code (3 atoms): 11 s on 16 vCPUs (AMD EPYC).", "r²SCAN+rVV10 relaxation of a slab in our DFT code, 3 runs (66 to 136 atoms): 98 to 498 s each on 16 vCPUs (Intel Xeon).", "r²SCAN+rVV10 single point of a slab in our DFT code, 3 runs (66 to 136 atoms): 68 to 566 s each on 16 vCPUs (Intel Xeon)."]}